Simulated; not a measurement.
{"formula": "KSbSiS4", "space_group": "P2_1/c", "property": "orbital make-up of the electronic states", "method": {"name": "r²SCAN+rVV10, with Löwdin's projections of the states", "program": "our DFT code", "known_error": "In our tests on 61 crystals, our DFT code and VASP agreed within 0.05 eV on a centre and 1 point on a share nine times in ten, but another choice of orbitals often changes a share by 10 to 60% of itself, and typically moves a centre by 0.1 eV, or by 0.3 for an early metal's d and 0.7 for a metal's p."}, "notes": ["Our DFT code projects the states on free atoms' orbitals, made orthogonal by Löwdin's method, and our own script averages over energy, so counts and shares are approximate.", "A shell's centre is the mean energy of the middle 80% of its filled states, over all its element's atoms, and its marks are the means around their 10% and 90% points. Its count includes its share of the bonds, so a formally empty shell has one too.", "Energies are from the valence-band top, and states are counted down to −17 eV. A shell may have gaps between its marks, so its centre is a mean and needn't be a level. Weight in a distant band can pull a mark far out, and the centre too.", "The shares of the highest filled and the lowest empty state are means over any states that are degenerate with them. Those within 0.3 eV can differ, since a flatter band nearby can outweigh that state.", "The rest of the states lies in shells that aren't named, such as most elements' outer s, or in no orbital, as between the atoms. Most metals' empty p shells aren't projected on, so their neighbours' counts and shares take in part of that weight.", "These states are calculated without spin–orbit coupling, which would split Sb 5p.", "The remaining notes are on the crystal's structure and ground state.", "The gap in r²SCAN+rVV10 is typically 20 to 30% too narrow, by our tests."], "structure": {"cell": {"a": 6.41, "b": 6.835, "c": 17.177, "beta": 108.58}, "sites": [["K", "4e", 0.2031, 0.2392, 0.4631], ["Sb", "4e", 0.2628, 0.1545, 0.2173], ["Si", "4e", 0.3046, 0.7291, 0.8481], ["S", "4e", 0.0837, 0.7224, 0.4157], ["S", "4e", 0.1137, 0.6868, 0.7204], ["S", "4e", 0.4933, 0.0163, 0.1348], ["S", "4e", 0.492, 0.5158, 0.1231]], "relaxed_in": "r²SCAN+rVV10", "starting_structure": "a guess, made by putting other elements into another crystal's structure, and relaxing or resizing it with learned potentials"}, "values": {"filled_shells": {"K 3p": {"electrons_per_atom": 6.0, "centre_eV": -13.0, "lower_mark_eV": -13.2, "upper_mark_eV": -12.7}, "Sb 5s": {"electrons_per_atom": 1.9, "centre_eV": -7.65, "lower_mark_eV": -12.5, "upper_mark_eV": -0.7}, "Sb 5p": {"electrons_per_atom": 2.3, "centre_eV": null, "lower_mark_eV": null, "upper_mark_eV": -1.5}, "Si 3p": {"electrons_per_atom": 2.2, "centre_eV": null, "lower_mark_eV": null, "upper_mark_eV": -2.7}, "S 3p": {"electrons_per_atom": 4.7, "centre_eV": -2.28, "lower_mark_eV": -5.5, "upper_mark_eV": -0.6}}, "shares_within_0.3_eV_of_the_valence_band_top_percent": {"S 3p": 78, "Sb 5s": 12, "Sb 5p": 6, "Si 3p": 1, "the rest": 3}, "shares_within_0.3_eV_of_the_conduction_band_bottom_percent": {"Sb 5p": 54, "S 3p": 25, "Si 3p": 4, "the rest": 17}, "shares_of_the_highest_filled_state_percent": {"S 3p": 78, "Sb 5s": 12, "Sb 5p": 7, "Si 3p": 1, "the rest": 3}, "shares_of_the_lowest_empty_state_percent": {"Sb 5p": 52, "S 3p": 25, "Si 3p": 4, "the rest": 20}}, "ground_state": {"method": "r²SCAN+rVV10", "program": "our DFT code", "energy_above_hull_meV_per_atom": 0, "magnetic_order": "none"}, "notes_on_the_results": {"notes": ["Part of Sb 5p lies far down, among the s bands, which pull its lower mark down to −11.4 eV, and can pull its centre too, which comes out at −4.02 eV, so neither is given as a value.", "Part of Si 3p lies far down, among the s bands, which pull its lower mark down to −12.9 eV, and can pull its centre too, which comes out at −6.92 eV, so neither is given as a value.", "The highest energy at which K 3p holds most of the states is −12.81 eV, with no empty range between that and the next filled states."]}, "run_times": {"this_property": ["Our DFT code, r²SCAN+rVV10 single point with density of states (28 atoms, 48 k-points, 288-point k-mesh for the density of states): 2.1 min on 16 vCPUs (Intel Xeon)."]}}